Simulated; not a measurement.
{"material": "C2/c Nb₂O₅(111) on Fm-3m CaTe(100)", "family": "junctions of semiconductors and insulators", "design": {"substrate": "CaTe", "film": "Nb2O5", "fit": 1}, "method": "One abrupt interface between two stoichiometric slabs in vacuum, at 0 K, with the film strained to the substrate. Indices are on the axes of each space group's standard setting. Each crystal was relaxed beforehand in r²SCAN+rVV10 in VASP. The learned potential PET-MAD ranked its faces and endings, and with D3 chose the arrangement, and but for magnetic metals and some other magnets set the film's thinning and inner displacements and each slab's far face, which DFT holds as they are. r²SCAN+rVV10 in our DFT code (PAW, 480 eV, dipole correction) relaxed up to 6 Å on each side of the interface, and the same atoms of each slab alone, for up to three pairs of endings. The values are those of the pair with the highest work of separation less the cost of its two cuts, which is the potential's less what the bare slabs gain in DFT. Band edges are those of the unstrained bulk crystals in HSE06, plus any spin–orbit shift from r²SCAN in VASP, lined up by the atoms' potentials in each slab's middle, and followed to the interface along any field there.", "check_against_measurements": {"summary": "The valence offsets were compared with published measurements on 103 pairs, whatever face was measured, and the conduction offsets on 40, many of them derived from measured gaps. They were 0.91 and 0.93 eV off (root mean square). Half of the valence offsets were within 0.38 eV, but 19 missed by over 1 eV, and the worst by 3.9 eV. Sorted afterwards, those with a face that is said to be made neutral by a partly filled plane, or with a warning of a field, did no better than predicting no change, and those with a gap of over 6 eV were about 1.2 eV off. The work and the dipole are unchecked. About a fifth of the library was added after this comparison: most of its magnets, ordered alloys and semimetals, every crystal of over 24 atoms, and those with Pr, Nd or a noble gas.", "properties": {"valence offset": {"bar": "missed, with a mean error in a change of 0.92 eV, against a bar of 0.35 and 1.76 for predicting no change", "least_change_taken_as_resolved": "0.95 eV"}, "conduction offset": {"bar": "missed, with a mean error in a change of 0.70 eV, against a bar of 0.35 and 1.42 for predicting no change", "least_change_taken_as_resolved": "0.95 eV"}}}, "known_limit": "Our DFT code often warns that a k-mesh, which is shifted off Γ, lacks the crystal's symmetry. For 107 bulk crystals with that warning, the HSE06 gaps were within 0.1 eV of VASP's. Its effect on the slabs is untested.", "warnings": ["Nothing tests how far the two crystals would react in time, or whether this interface could be grown. Other faces, endings or oxygen contents can give very different values."], "substrate": {"formula": "CaTe", "space_group": "Fm-3m", "lattice_lengths_A": [6.36, 6.36, 6.36], "face": "(100)", "cells_in_the_ending": 1, "outer_planes_before_relaxing": "CaTe, CaTe at 3.2 Å", "on_the_relaxed_bare_face": "each element's outermost atom lies at a depth of 0.0 Å for Te and 0.2 Å for Ca", "hse06_gap_eV": 2.02, "r2scan_rvv10_gap_without_spin_orbit_coupling_eV": 1.9, "spin_orbit_coupling_included": true, "bare_ionisation_energy_eV": 4.66, "bare_electron_affinity_eV": 2.64}, "film": {"formula": "Nb2O5", "space_group": "C2/c", "lattice_lengths_A": [12.77, 4.868, 5.545], "face": "(111)", "cells_in_the_ending": 1, "outer_planes_before_relaxing": "O₂, O₂ at 0.7 Å, Nb₂ at 0.9 Å, O₂ at 1.3 Å", "on_the_relaxed_bare_face": "each element's outermost atom lies at a depth of 0.0 Å for O and 0.8 Å for Nb", "note": "The lattice lengths are the unstrained crystal's, and the bare levels the strained film's.", "hse06_gap_eV": 4.11, "r2scan_rvv10_gap_without_spin_orbit_coupling_eV": 3.09, "spin_orbit_coupling_included": true, "bare_ionisation_energy_eV": 8.48, "bare_electron_affinity_eV": 4.38}, "fit": "2 cells of Nb₂O₅(111) on 5 of CaTe(100), with [1-32] along [01-3], in 101.1 Å² and 228 atoms; the film is strained by +5.0% and −4.3% in the plane and −1.1% along its normal", "values": {"valence_offset_eV": -3.86, "conduction_offset_eV": -1.78, "work_of_separation_J_per_m2": 0.58, "shortest_distance_across_A": 2.27, "interface_dipole_eV": -0.04, "alignment": "staggered (type II), with the lower conduction edge in Nb₂O₅ and the higher valence edge in CaTe"}, "standard_errors": {}, "definitions": {"valence_offset_eV": "The film's valence edge less the substrate's.", "conduction_offset_eV": "The film's conduction edge less the substrate's.", "work_of_separation_J_per_m2": "The energy to part the interface into two relaxed slabs, with the film still strained.", "shortest_distance_across_A": "The shortest distance between an atom of the substrate and one of the film.", "interface_dipole_eV": "How far joining raises the film's levels against the substrate's, from where a common vacuum level puts them."}, "search": ["the learned potential PET-MAD, with D3's dispersion, relaxed 32 placings, and has a work of separation of 0.82 J/m² for this one", "CaTe ends, before relaxing and in one cell of its face, in CaTe, CaTe at 3.2 Å", "Nb₂O₅ ends, before relaxing and in one cell of its face, in O₂, O₂ at 0.7 Å, Nb₂ at 0.9 Å, O₂ at 1.3 Å"], "other_endings": [], "bonding": "shortest distance across 2.27 Å (O–Ca, the film's atom first); contacts within 1.17 times their covalent radii and 0.7 Å of both atoms' shortest: O–Ca 5.9 per nm² at 2.27–2.76 Å, Nb–Te 2.0 per nm² at 2.88–2.90 Å", "structure": {"cell_A": [[4.497, 8.994, 0.0], [-8.994, 4.497, 0.0], [0.0, 0.0, 50.4]], "symbols": "Ca Te Ca Te Ca Te Ca Te Ca Te Ca Te Ca Te Ca Te Ca Te Ca Te Ca Te Ca Te Ca Te Ca Te Ca Te Ca Te Ca Te Ca Te Ca Te Ca Te Ca Te Ca Te Ca Te Ca Te Ca Te Ca Te Ca Te Ca Te Ca Te Ca Te O O O O Nb Nb O O Nb Nb O O O O O O O O Nb Nb O O Nb Nb O O O O O O O O Nb Nb O O Nb Nb O O O O O O O O Nb Nb O O Nb Nb O O O O O O O O Nb Nb O O Nb Nb O O O O O O O O Nb Nb O O Nb Nb O O O O O O O O Nb Nb O O Nb Nb O O O O O O O O Nb Nb O O Nb Nb O O O O O O O O Nb Nb O O Nb Nb O O O O O O O O Nb Nb O O Nb Nb O O O O O O O O Nb Nb O O Nb Nb O O O O O O O O Nb Nb O O Nb Nb O O O O", "substrate_atoms": 60, "positions_from_the_learned_potential_A": [[-2.24, 6.74, 6.79], [-4.49, 4.5, 6.62], [-4.49, 4.5, 9.83], [-2.25, 6.75, 9.88], [-2.25, 6.75, 13.03], [-4.5, 4.5, 13.03], [-4.5, 4.5, 16.21], [-2.25, 6.75, 16.21], [-2.28, 6.73, 19.38], [-4.51, 4.5, 19.34], [-4.6, 4.75, 23.6], [-2.38, 6.8, 22.41], [-2.24, 11.24, 6.79], [-4.49, 8.99, 6.62], [-4.49, 9.0, 9.83], [-2.25, 11.24, 9.88], [-2.25, 11.24, 13.03], [-4.5, 8.99, 13.03], [-4.5, 8.99, 16.21], [-2.25, 11.24, 16.21], [-2.19, 11.24, 19.38], [-4.48, 9.03, 19.35], [-4.42, 9.13, 22.66], [-1.97, 11.26, 22.47], [-6.74, 6.74, 6.79], [-8.99, 4.5, 6.62], [-8.99, 4.5, 9.83], [-6.74, 6.75, 9.88], [-6.75, 6.75, 13.03], [0.0, 0.0, 13.03], [0.0, 0.0, 16.21], [-6.75, 6.75, 16.21], [-6.72, 6.76, 19.48], [-8.98, 4.5, 19.39], [-4.46, 13.47, 22.65], [-6.78, 6.88, 22.58], [2.25, 6.74, 6.79], [0.0, 4.5, 6.62], [0.01, 4.5, 9.83], [2.25, 6.75, 9.88], [2.25, 6.75, 13.03], [0.0, 4.5, 13.03], [0.0, 4.5, 16.21], [2.25, 6.75, 16.21], [2.24, 6.74, 19.43], [-0.03, 4.48, 19.38], [-0.23, 4.58, 22.71], [2.26, 6.7, 22.49], [-2.24, 2.25, 6.79], [0.0, 8.99, 6.62], [0.01, 9.0, 9.83], [-2.25, 2.25, 9.88], [-2.25, 2.25, 13.03], [0.0, 8.99, 13.03], [0.0, 8.99, 16.21], [-2.25, 2.25, 16.21], [-2.3, 2.26, 19.43], [0.01, 8.97, 19.35], [-0.0, 8.73, 22.8], [-2.42, 2.14, 22.56], [-0.93, 7.78, 43.78], [0.52, 4.84, 43.61], [-2.34, 5.32, 43.19], [-1.08, 2.39, 42.98], [-0.38, 0.44, 42.93], [0.46, 8.4, 42.66], [2.08, 9.05, 43.28], [-3.74, 3.07, 42.45], [-2.05, 3.69, 42.1], [-1.11, 11.61, 42.02], [-0.44, 9.74, 41.8], [-5.74, 4.7, 41.62], [-2.07, 7.21, 41.27], [-0.64, 4.82, 41.07], [-3.18, 4.94, 40.49], [-1.81, 2.55, 40.35], [-4.78, 2.81, 39.84], [1.27, 9.04, 39.62], [-4.88, 4.9, 39.54], [-1.62, 5.86, 39.5], [-0.06, 6.76, 39.21], [0.69, 2.7, 39.09], [0.05, 10.25, 38.76], [-1.17, 2.23, 38.69], [-2.84, 7.13, 38.68], [-1.26, 4.41, 38.34], [-4.24, 4.65, 37.91], [-2.93, 2.29, 37.76], [-0.96, 11.38, 37.2], [0.35, 9.02, 37.05], [-0.39, 2.52, 36.62], [-1.07, 6.53, 36.32], [-0.46, 4.67, 36.3], [-3.93, 3.43, 36.22], [-2.35, 4.25, 35.87], [2.86, 9.17, 35.82], [-0.05, 0.99, 35.47], [0.98, 8.74, 35.39], [-5.16, 4.63, 35.37], [-3.6, 1.9, 35.07], [0.16, 4.4, 34.64], [-7.52, 6.53, 34.49], [-1.06, 2.13, 33.93], [-1.99, 6.51, 33.79], [1.77, 9.01, 33.36], [-3.42, 4.03, 33.05], [-2.81, 2.17, 33.04], [0.47, 3.18, 32.95], [-0.2, 10.74, 32.6], [-6.23, 4.42, 32.55], [-4.64, 5.24, 32.2], [-1.36, 6.24, 32.12], [-0.76, 4.38, 32.11], [0.8, 1.65, 31.8], [-2.19, 1.89, 31.37], [-3.12, 6.28, 31.23], [1.1, 8.62, 30.66], [-4.34, 4.01, 30.52], [-0.58, 6.51, 30.09], [1.07, 3.81, 29.81], [-7.45, 6.48, 29.86], [2.65, 9.67, 29.75], [-0.25, 1.49, 29.28], [-1.8, 4.14, 29.33], [-0.25, 5.01, 28.96], [-3.72, 3.6, 28.91], [-3.16, 1.76, 28.88], [-3.79, 5.79, 28.47], [-0.12, 8.36, 28.02], [-5.44, 3.66, 27.95], [-1.2, 6.0, 27.29], [0.23, 3.71, 27.35], [-2.84, 3.73, 27.04], [-1.5, 1.33, 26.32], [-3.01, 5.77, 26.55], [-6.56, 5.08, 26.61], [-4.89, 5.56, 25.86], [0.33, 11.05, 25.3], [-2.35, 2.76, 25.46], [0.97, 3.78, 25.74], [-7.59, 6.26, 25.71], [0.55, 5.64, 25.29], [-2.64, 4.81, 24.93], [-0.53, 3.29, 24.69], [-7.67, 5.53, 43.78], [-1.73, 11.58, 43.61], [-4.58, 12.07, 43.19], [-3.32, 9.14, 42.98], [-2.63, 7.18, 42.93], [-6.28, 6.16, 42.66], [-4.66, 6.8, 43.28], [-5.99, 9.81, 42.45], [-4.3, 10.43, 42.1], [1.14, 4.87, 42.02], [-7.19, 7.49, 41.8], [1.01, 6.95, 41.62], [0.17, 0.47, 41.27], [-2.89, 11.57, 41.07], [3.56, 7.19, 40.49], [-4.06, 9.3, 40.35], [1.96, 5.06, 39.84], [-5.48, 6.79, 39.62], [1.87, 7.15, 39.54], [-3.87, 12.61, 39.5], [-6.81, 4.51, 39.21], [-1.56, 9.45, 39.09], [-6.69, 8.0, 38.76], [-3.42, 8.97, 38.69], [-0.59, 0.39, 38.68], [-3.51, 11.15, 38.34], [2.5, 6.9, 37.91], [-5.17, 9.03, 37.76], [1.29, 4.64, 37.2], [-6.39, 6.77, 37.05], [-2.63, 9.26, 36.62], [-7.82, 4.28, 36.32], [-2.71, 11.42, 36.3], [2.81, 5.68, 36.22], [-4.6, 10.99, 35.87], [-3.88, 6.92, 35.82], [-2.29, 7.74, 35.47], [-5.76, 6.5, 35.39], [1.58, 6.88, 35.37], [-5.85, 8.65, 35.07], [-2.09, 11.14, 34.64], [-0.77, 8.78, 34.49], [-3.3, 8.88, 33.93], [-4.24, 13.26, 33.79], [-4.98, 6.76, 33.36], [-5.67, 10.77, 33.05], [-5.06, 8.91, 33.04], [-1.78, 9.92, 32.95], [-6.94, 8.49, 32.6], [0.52, 6.67, 32.55], [2.11, 7.48, 32.2], [-3.61, 12.99, 32.12], [-3.01, 11.13, 32.11], [-1.45, 8.4, 31.8], [-4.44, 8.64, 31.37], [3.63, 8.52, 31.23], [-5.65, 6.38, 30.66], [2.41, 6.26, 30.52], [-7.32, 4.26, 30.09], [-1.3, 10.48, 29.7], [-0.65, 8.68, 29.77], [-4.14, 7.42, 29.68], [-2.52, 8.14, 29.35], [-4.08, 10.94, 29.31], [-2.53, 11.79, 28.94], [3.0, 6.11, 28.85], [-5.11, 8.71, 28.52], [2.91, 8.16, 28.57], [-6.64, 6.21, 28.2], [1.31, 6.0, 27.94], [-3.53, 12.93, 27.43], [-2.38, 10.36, 27.04], [-5.15, 10.91, 26.87], [-3.29, 7.63, 26.48], [3.7, 8.46, 26.42], [0.18, 7.3, 26.32], [1.86, 7.96, 26.01], [-5.99, 8.55, 25.69], [-4.39, 9.22, 26.33], [-1.61, 10.63, 25.38], [-0.72, 8.52, 25.21], [-6.41, 3.47, 25.36], [-4.64, 12.88, 24.8], [-3.49, 9.74, 24.78]], "relaxed_positions_A": [[-2.24, 6.74, 6.79], [-4.49, 4.5, 6.62], [-4.49, 4.5, 9.83], [-2.25, 6.75, 9.88], [-2.25, 6.75, 13.03], [-4.5, 4.5, 13.03], [-4.5, 4.5, 16.21], [-2.25, 6.75, 16.21], [-2.29, 6.73, 19.34], [-4.51, 4.49, 19.43], [-4.53, 4.78, 23.4], [-2.36, 6.79, 22.42], [-2.24, 11.24, 6.79], [-4.49, 8.99, 6.62], [-4.49, 9.0, 9.83], [-2.25, 11.24, 9.88], [-2.25, 11.24, 13.03], [-4.5, 8.99, 13.03], [-4.5, 8.99, 16.21], [-2.25, 11.24, 16.21], [-2.21, 11.25, 19.31], [-4.48, 9.03, 19.37], [-4.44, 9.08, 22.55], [-1.92, 11.22, 22.51], [-6.74, 6.74, 6.79], [-8.99, 4.5, 6.62], [-8.99, 4.5, 9.83], [-6.74, 6.75, 9.88], [-6.75, 6.75, 13.03], [0.0, 0.0, 13.03], [0.0, 0.0, 16.21], [-6.75, 6.75, 16.21], [-6.72, 6.75, 19.44], [-8.98, 4.51, 19.43], [-4.45, 13.43, 22.61], [-6.79, 6.88, 22.65], [2.25, 6.74, 6.79], [0.0, 4.5, 6.62], [0.01, 4.5, 9.83], [2.25, 6.75, 9.88], [2.25, 6.75, 13.03], [0.0, 4.5, 13.03], [0.0, 4.5, 16.21], [2.25, 6.75, 16.21], [2.25, 6.73, 19.39], [-0.03, 4.47, 19.4], [-0.2, 4.54, 22.59], [2.28, 6.68, 22.51], [-2.24, 2.25, 6.79], [0.0, 8.99, 6.62], [0.01, 9.0, 9.83], [-2.25, 2.25, 9.88], [-2.25, 2.25, 13.03], [0.0, 8.99, 13.03], [0.0, 8.99, 16.21], [-2.25, 2.25, 16.21], [-2.29, 2.27, 19.35], [0.01, 8.98, 19.39], [0.01, 8.7, 22.6], [-2.42, 2.1, 22.62], [-0.93, 7.79, 43.77], [0.51, 4.85, 43.6], [-2.34, 5.34, 43.18], [-1.08, 2.41, 42.97], [-0.38, 0.45, 42.93], [0.46, 8.42, 42.65], [2.08, 9.07, 43.27], [-3.74, 3.08, 42.44], [-2.05, 3.7, 42.09], [-1.11, 11.63, 42.01], [-0.44, 9.76, 41.79], [-5.74, 4.72, 41.62], [-2.08, 7.23, 41.26], [-0.65, 4.84, 41.06], [-3.19, 4.95, 40.48], [-1.82, 2.57, 40.35], [-4.79, 2.82, 39.83], [1.26, 9.05, 39.61], [-4.88, 4.92, 39.53], [-1.62, 5.88, 39.49], [-0.06, 6.78, 39.21], [0.68, 2.72, 39.08], [0.05, 10.26, 38.75], [-1.17, 2.24, 38.68], [-2.84, 7.15, 38.67], [-1.26, 4.42, 38.33], [-4.25, 4.67, 37.9], [-2.93, 2.3, 37.75], [-0.96, 11.4, 37.19], [0.35, 9.03, 37.04], [-0.39, 2.53, 36.61], [-1.08, 6.55, 36.31], [-0.47, 4.69, 36.3], [-3.94, 3.45, 36.21], [-2.35, 4.26, 35.86], [2.86, 9.18, 35.81], [-0.05, 1.01, 35.46], [0.98, 8.76, 35.38], [-5.16, 4.65, 35.37], [-3.6, 1.92, 35.06], [0.15, 4.41, 34.63], [-7.52, 6.55, 34.49], [-1.06, 2.15, 33.92], [-2.0, 6.53, 33.78], [1.76, 9.02, 33.35], [-3.42, 4.04, 33.04], [-2.81, 2.18, 33.03], [0.46, 3.19, 32.94], [-0.2, 10.75, 32.59], [-6.23, 4.43, 32.54], [-4.64, 5.25, 32.19], [-1.36, 6.26, 32.11], [-0.76, 4.4, 32.1], [0.8, 1.67, 31.79], [-2.19, 1.91, 31.36], [-3.12, 6.29, 31.22], [1.09, 8.64, 30.65], [-4.34, 4.03, 30.51], [-0.58, 6.52, 30.08], [1.05, 3.83, 29.8], [-7.43, 6.49, 29.8], [2.65, 9.66, 29.7], [-0.26, 1.5, 29.28], [-1.82, 4.15, 29.3], [-0.27, 5.02, 28.92], [-3.73, 3.58, 28.88], [-3.17, 1.74, 28.86], [-3.8, 5.8, 28.48], [-0.13, 8.37, 28.02], [-5.44, 3.68, 27.95], [-1.21, 6.01, 27.3], [0.27, 3.73, 27.32], [-2.89, 3.77, 27.03], [-1.48, 1.35, 26.35], [-3.01, 5.77, 26.5], [-6.54, 5.05, 26.53], [-4.88, 5.62, 25.85], [0.34, 11.04, 25.36], [-2.3, 2.76, 25.42], [1.02, 3.79, 25.7], [-7.63, 6.24, 25.72], [0.54, 5.65, 25.3], [-2.63, 4.83, 24.91], [-0.54, 3.32, 24.68], [-7.68, 5.54, 43.77], [-1.74, 11.6, 43.6], [-4.59, 12.08, 43.18], [-3.33, 9.15, 42.97], [-2.63, 7.2, 42.93], [-6.29, 6.17, 42.65], [-4.66, 6.82, 43.27], [-5.99, 9.83, 42.44], [-4.3, 10.45, 42.09], [1.14, 4.88, 42.01], [-7.19, 7.51, 41.79], [1.01, 6.97, 41.62], [0.17, 0.48, 41.26], [-2.89, 11.59, 41.06], [3.56, 7.2, 40.48], [-4.06, 9.31, 40.35], [1.96, 5.07, 39.83], [-5.48, 6.8, 39.61], [1.87, 7.16, 39.53], [-3.87, 12.62, 39.49], [-6.81, 4.53, 39.21], [-1.56, 9.47, 39.08], [-6.69, 8.02, 38.75], [-3.42, 8.99, 38.68], [-0.59, 0.4, 38.67], [-3.51, 11.17, 38.33], [2.5, 6.92, 37.9], [-5.18, 9.05, 37.75], [1.29, 4.65, 37.19], [-6.4, 6.78, 37.04], [-2.64, 9.28, 36.61], [-7.82, 4.3, 36.31], [-2.72, 11.43, 36.3], [2.81, 5.69, 36.21], [-4.6, 11.01, 35.86], [-3.89, 6.94, 35.81], [-2.3, 7.75, 35.46], [-5.77, 6.51, 35.38], [1.58, 6.9, 35.37], [-5.85, 8.67, 35.06], [-2.09, 11.16, 34.63], [-0.78, 8.79, 34.49], [-3.31, 8.89, 33.92], [-4.24, 13.27, 33.78], [-4.98, 6.78, 33.35], [-5.67, 10.79, 33.04], [-5.06, 8.93, 33.03], [-1.78, 9.94, 32.94], [-6.94, 8.5, 32.59], [0.52, 6.68, 32.54], [2.11, 7.5, 32.19], [-3.61, 13.0, 32.11], [-3.01, 11.14, 32.1], [-1.45, 8.41, 31.79], [-4.44, 8.66, 31.36], [3.63, 8.54, 31.22], [-5.65, 6.39, 30.65], [2.41, 6.27, 30.51], [-7.32, 4.27, 30.08], [-1.29, 10.51, 29.68], [-0.65, 8.7, 29.73], [-4.13, 7.37, 29.61], [-2.52, 8.16, 29.35], [-4.09, 10.95, 29.33], [-2.56, 11.79, 28.9], [2.99, 6.04, 28.83], [-5.18, 8.68, 28.61], [2.9, 8.17, 28.57], [-6.65, 6.21, 28.18], [1.29, 6.05, 27.96], [-3.53, 12.93, 27.44], [-2.46, 10.37, 26.98], [-5.17, 10.91, 26.91], [-3.31, 7.65, 26.55], [3.7, 8.46, 26.42], [0.18, 7.3, 26.29], [1.86, 7.98, 26.01], [-5.98, 8.57, 25.75], [-4.32, 9.27, 26.27], [-1.54, 10.63, 25.32], [-0.75, 8.53, 25.24], [-6.4, 3.48, 25.36], [-4.63, 12.86, 24.81], [-3.51, 9.7, 24.71]], "largest_force_eV_per_A": 0.024}, "run_times": ["structure search with the learned potential PET-MAD and D3 (228 atoms): 704 s on 16 vCPUs (AMD EPYC).", "r²SCAN+rVV10 potentials and edges of a bulk crystal in our DFT code, 2 runs (2 to 14 atoms): 4 to 8 s each on 16 vCPUs (AMD EPYC, Intel Xeon).", "HSE06 band edges of a bulk crystal in our DFT code, 2 runs (2 to 14 atoms): 4 to 19 s each on 16 vCPUs (AMD EPYC, Intel Xeon).", "r²SCAN+rVV10 relaxation of a slab in our DFT code, 3 runs (60 to 228 atoms): 29 to 784 s each on 16 vCPUs (AMD EPYC).", "r²SCAN+rVV10 single point of a slab in our DFT code, 3 runs (60 to 228 atoms): 26 to 237 s each on 16 vCPUs (AMD EPYC)."]}